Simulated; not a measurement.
{"material": "amorphous Ge₂₀Si₉S₇₁", "family": "chalcogenide glasses", "design": {"Ge": 20, "As": 0, "Sb": 0, "Si": 9, "Ga": 0, "chalcogens": {"S": 100}}, "nominal_atomic_percent": {"Ge": 20, "Si": 9, "S": 71.0}, "method": "One small cell of this glass, which a learned potential quenched from the melt. r²SCAN-D3 in the DFT code relaxed the atoms without spin, in a cell whose volume the potential had set, and HSE06 was run on the result. A gap lies between a cell's highest filled and lowest empty levels at Γ. The gap without tail states leaves about four orbitals per hundred atoms out of each band. The formation energy is from the elements' crystals, with no correction. The quench is many orders of magnitude faster than any real melt's, and the glass has no hydrogen or pores, so a deposited film may be denser or lighter. This composition may crystallise or unmix when it is really melted. In tests r²SCAN-D3 lowered the potential's resting cells by 20 to 75 meV/atom, so the potential's structures are approximate.", "check_against_measurements": "None of these values has been checked against measurements.", "atoms_in_the_cell": {"Ge": 16, "S": 57, "Si": 7}, "shows_crystalline_order": false, "formation_energy_ev_per_atom": -0.325, "r2scan_gap_ev": 2.04, "r2scan_gap_without_tail_states_ev": 2.582, "hse06_gap_ev": 2.763, "hse06_gap_without_tail_states_ev": 3.318, "relaxation": {"converged": true, "steps": 22, "energy_change_ev": -1.879, "largest_force_left_ev_per_angstrom": 0.045}, "structure_from_the_learned_potential": {"cubic_cell_side_angstrom": 13.634, "positions_angstrom": {"Ge": [[4.534, 11.753, 11.317], [13.147, 1.462, 11.273], [9.191, 8.597, 4.46], [10.676, 6.391, 9.461], [12.9, 2.046, 0.443], [8.775, 0.126, 8.726], [7.429, 7.371, 6.329], [8.512, 10.479, 7.246], [12.165, 0.5, 8.772], [5.971, 1.134, 10.457], [4.654, 6.064, 4.734], [2.288, 9.786, 9.287], [12.503, 2.609, 3.965], [5.127, 12.329, 0.504], [0.623, 11.699, 7.173], [6.034, 12.917, 3.168]], "S": [[5.98, 5.397, 3.029], [6.091, 3.019, 9.245], [4.518, 5.323, 1.592], [11.997, 13.245, 10.811], [5.131, 2.171, 12.26], [6.958, 8.748, 4.613], [3.487, 3.549, 1.893], [3.571, 3.118, 3.888], [0.992, 1.201, 12.897], [6.422, 11.26, 6.959], [7.815, 4.361, 12.064], [11.874, 2.962, 12.304], [0.732, 8.466, 10.228], [4.707, 13.167, 9.582], [7.917, 8.509, 8.189], [11.742, 9.209, 2.441], [10.071, 10.302, 5.621], [8.019, 12.612, 4.098], [5.803, 5.89, 6.665], [4.803, 5.639, 11.288], [13.511, 9.702, 6.511], [11.511, 7.895, 8.069], [9.802, 8.549, 2.322], [10.756, 1.488, 3.861], [11.797, 10.316, 0.685], [9.472, 11.638, 8.891], [5.028, 0.085, 4.944], [2.103, 12.46, 5.69], [9.376, 6.611, 5.506], [10.347, 1.671, 8.328], [9.028, 5.053, 8.809], [8.052, 0.445, 10.82], [7.419, 0.91, 7.123], [1.421, 0.121, 2.434], [11.699, 0.246, 1.052], [3.247, 9.282, 7.324], [4.028, 9.682, 10.671], [5.953, 0.577, 1.383], [11.811, 4.229, 6.82], [1.451, 11.855, 9.22], [12.677, 12.212, 3.966], [6.407, 11.515, 12.522], [0.21, 1.921, 9.212], [3.242, 12.547, 12.972], [0.394, 1.712, 5.378], [1.908, 8.034, 4.34], [3.962, 8.154, 4.22], [9.589, 7.251, 11.212], [12.286, 12.714, 7.083], [2.833, 4.756, 4.904], [5.062, 11.091, 2.361], [12.269, 4.661, 4.984], [12.648, 5.509, 9.999], [13.398, 3.46, 2.06], [0.067, 11.105, 0.699], [1.119, 6.521, 7.328], [6.19, 6.793, 10.226]], "Si": [[8.12, 5.857, 10.587], [13.235, 12.744, 1.99], [5.929, 3.839, 11.21], [6.819, 12.986, 5.833], [13.372, 7.154, 8.834], [0.715, 13.474, 4.43], [1.549, 8.414, 6.418]]}}, "structure_relaxed_by_dft": {"cubic_cell_side_angstrom": 13.634, "positions_angstrom": {"Ge": [[4.737, 11.779, 11.139], [12.974, 1.432, 11.283], [9.142, 8.254, 4.674], [10.798, 6.462, 9.889], [12.899, 2.128, 0.421], [8.589, 0.197, 8.603], [7.093, 7.302, 6.412], [8.173, 10.439, 7.131], [12.043, 0.444, 8.756], [5.873, 1.259, 10.32], [4.595, 5.935, 4.634], [2.423, 9.692, 9.216], [12.757, 2.831, 3.803], [5.64, 12.284, 0.245], [0.602, 11.652, 7.14], [6.477, 13.042, 2.925]], "S": [[6.143, 5.051, 3.235], [5.842, 3.232, 9.266], [5.211, 5.332, 1.487], [11.775, 13.24, 10.799], [4.977, 2.092, 12.211], [6.916, 8.499, 4.509], [3.614, 3.768, 1.478], [3.651, 3.132, 3.347], [0.904, 1.192, 12.849], [6.258, 11.328, 6.446], [7.75, 4.114, 12.226], [11.749, 2.981, 12.354], [1.15, 8.214, 10.277], [4.694, 13.225, 9.436], [7.37, 8.64, 8.188], [11.816, 9.265, 2.98], [9.873, 10.1, 5.702], [8.333, 13.037, 4.153], [5.442, 5.873, 6.725], [4.833, 5.704, 11.569], [13.469, 9.654, 6.517], [11.521, 8.149, 8.635], [10.465, 7.764, 2.922], [10.61, 2.626, 4.025], [11.274, 10.524, 1.351], [9.052, 11.644, 8.793], [5.147, 0.226, 4.522], [2.073, 12.528, 5.694], [9.092, 6.423, 5.935], [10.273, 1.513, 7.979], [9.173, 5.151, 9.129], [8.011, 0.753, 10.68], [7.125, 1.053, 7.138], [1.453, 13.588, 2.337], [11.626, 0.543, 1.311], [3.273, 9.149, 7.228], [4.213, 9.721, 10.522], [6.517, 0.556, 1.051], [11.955, 4.147, 6.967], [1.472, 11.706, 9.172], [12.557, 12.375, 3.986], [6.702, 11.421, 12.131], [0.047, 1.883, 9.228], [3.627, 12.506, 12.944], [0.476, 1.783, 5.21], [1.887, 7.932, 4.283], [3.934, 8.036, 4.085], [9.72, 7.024, 11.771], [12.267, 12.65, 7.098], [2.777, 4.603, 4.568], [5.746, 11.093, 2.116], [11.631, 4.397, 5.08], [12.819, 5.533, 10.132], [13.609, 3.616, 1.912], [13.146, 11.066, 0.71], [0.802, 6.526, 7.188], [6.312, 6.657, 10.433]], "Si": [[8.221, 5.732, 10.961], [13.125, 12.796, 1.982], [5.817, 3.837, 11.327], [6.817, 13.206, 5.666], [13.429, 7.209, 8.955], [0.715, 13.479, 4.352], [1.512, 8.355, 6.361]]}}, "run_times": ["a learned potential's quench at 0.5 K/ps in LAMMPS, 4 melts to a run, 4 runs (400 atoms): 6,517 to 7,037 s each on 4 vCPUs (AMD EPYC).", "a learned potential's quench of 6 small cells in LAMMPS (80 atoms): 290 s on 4 vCPUs (AMD EPYC).", "r²SCAN-D3 relaxation, 6 runs (79 to 82 atoms): 73 to 349 s each on 16 vCPUs (AMD EPYC, Intel Xeon).", "r²SCAN-D3 single point, 6 runs (79 to 82 atoms): 10 to 14 s each on 16 vCPUs (AMD EPYC).", "HSE06 single point (80 atoms): 345 s on 16 vCPUs (AMD EPYC).", "HSE06 single point, 5 runs (79 to 82 atoms): 28 to 53 s each on 16 vCPUs (AMD EPYC, Intel Xeon)."]}